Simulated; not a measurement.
{"formula": "La6FeGe2S14", "space_group": "P3", "property": "Bader charges", "method": {"name": "r²SCAN, with Bader's analysis of the density", "program": "our DFT code", "known_error": "In our tests on over 100 crystals, our DFT code's and VASP's mean charges of an element differed by 0.01 e in the median, and by about 0.3 e at most, in perchlorates, where our DFT code's match a calculation with all the electrons."}, "notes": ["Sites are numbered by element in the order of the structure's list, and are given only where an element's atoms differ by 0.05 e or more.", "A Bader charge is not an oxidation state: in a salt it's usually smaller, and in an alloy it also counts how the atoms share the space.", "Our own script averages the atoms' charges, and gives any maximum of the density on a bond between two like atoms of a non-metal or metalloid to those atoms.", "The remaining notes are on the crystal's structure and ground state.", "r²SCAN can choose the wrong magnetic order, or give one to a crystal that really has none."], "caution": "The crystal's structure or ground state is in some doubt; see the notes after the results.", "values": {"mean_charges_e": {"La": 1.95, "Fe": 1.1, "Ge": 1.44, "S": -1.12}, "charges_of_unlike_sites_e": {"S1": -1.06, "S2": -1.05, "S3": -1.23, "S4": -1.03, "S5": -1.23, "S6": -1.04}, "mean_basin_volumes_Å3": {"La": 20.8, "Fe": 11.5, "Ge": 12.1, "S": 27.4}}, "structure": {"cell": {"a": 10.355, "c": 5.854}, "sites": [["La", "3d", 0.1264, 0.3551, 0], ["La", "3d", 0.356, 0.2306, 0.4972], ["Fe", "1a", 0, 0, 0.7313], ["Ge", "1b", "1/3", "2/3", 0.585], ["Ge", "1c", "2/3", "1/3", 0.0785], ["S", "1b", "1/3", "2/3", 0.2126], ["S", "1c", "2/3", "1/3", 0.7066], ["S", "3d", 0.0837, 0.2403, 0.4973], ["S", "3d", 0.1075, 0.5853, 0.732], ["S", "3d", 0.2403, 0.1541, 0.9681], ["S", "3d", 0.5207, 0.1079, 0.2267]], "relaxed_in": "r²SCAN", "starting_structure": "a guess, made by putting other elements into another crystal's structure, and relaxing or resizing it with learned potentials"}, "ground_state": {"method": "r²SCAN", "program": "our DFT code", "energy_above_hull_meV_per_atom": 0, "magnetic_order": "ferromagnetic", "kind_of_order_is_decided_in_this_method": false}, "notes_on_the_results": {"notes": ["The remaining notes are on the crystal's structure and ground state.", "The magnetic order is undecided, since the lowest states are too close to rank with confidence.", "A distortion to a lower symmetry strains the crystal by up to 0.5% and shifts atoms by up to 0.04 Å, which is averaged out in the structure that is given.", "Without a U, the gap in r²SCAN of a compound with moments on an open d shell can be several times too narrow."]}, "run_times": {"this_property": ["Our DFT code, r²SCAN single point with Bader charges (23 atoms, 96 k-points, spin-polarised): 2.9 min on 16 vCPUs (AMD EPYC)."]}}